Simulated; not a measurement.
{"formula": "LaMgRuIn3", "space_group": "Pmma", "property": "plasma frequency and Fermi velocity", "method": {"name": "r²SCAN", "program": "The DFT code and BoltzTraP2 26.3.1", "known_error": "In our tests on 28 metals, its plasma frequencies missed the measured ones by 13% in the median and were mostly too high, most of all in the magnets Fe and FeSn, at 1.7 and 2.6 times the measured."}, "notes": ["BoltzTraP2 interpolated the bands from 2280 irreducible k-points. The sums over the Fermi surface are at 300 K, without spin–orbit coupling. The plasma frequency is Drude's, unscreened. All electrons are taken to have one mean free path λ, which isn't calculated. Correlations that make electrons heavier are left out."], "values": {"plasma_frequency_eV": 3.81, "rms_fermi_velocity_1e5_m_per_s": 5.16, "resistivity_times_mean_free_path_1e-16_ohm_m2": 18.5, "lowest_plasma_frequency_eV": 3.24, "highest_plasma_frequency_eV": 4.32, "resistivity_times_mean_free_path_along_best_axis_1e-16_ohm_m2": 14.7, "resistivity_times_mean_free_path_along_worst_axis_1e-16_ohm_m2": 25.1}, "structure": {"cell": {"a": 8.561, "b": 4.449, "c": 7.208}, "sites": [["La", "2e", 0.25, 0, 0.4138], ["Mg", "2a", 0, 0, 0], ["Ru", "2e", 0.25, 0, 0.775], ["In", "2f", 0.25, 0.5, 0.0474], ["In", "4j", 0.0516, 0.5, 0.7022]], "relaxed_in": "r²SCAN", "starting_structure": "a guess, made by putting other elements into another crystal's structure, and relaxing or resizing it with learned potentials"}, "ground_state": {"method": "r²SCAN", "program": "dft", "energy_above_hull_meV_per_atom": 0, "magnetic_order": "none"}, "notes_on_the_results": {"notes": ["The plasma frequency is 4.32 eV along c, 3.79 along b and 3.24 along a, with a root mean square of 3.81. On their own k-mesh, these sums have 0.48 states per eV and atom at the Fermi level.", "The resistivity times λ is 14.7 × 10⁻¹⁶ Ω m² along c, 18.5 along b and 25.1 along a, with a harmonic mean of 18.5."]}, "run_times": {"this_property": ["r²SCAN single point with band energies, 10 runs (12 atoms, 168 k-points): from 9 s (bands at 60 k-points) to 62 s (bands at 1,140 k-points) on 16 vCPUs (AMD EPYC), summing to 5.1 min.", "BoltzTraP2, band interpolation and Boltzmann transport, 5 runs (12 atoms, 6 bands): from 4 s (60 irreducible k-points) to 41 s (2,280 irreducible k-points) on 4 vCPUs (AMD EPYC), summing to 64 s.", "Together these used 86 vCPU-minutes."]}}